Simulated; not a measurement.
{"film": "amorphous In–Ga–Zn oxide (In:Ga:Zn = 1:1:2)", "defect": "an added O₂ molecule", "series": "O₂ molecules in amorphous In–Ga–Zn oxide (In:Ga:Zn = 1:1:2), from site to site", "method": "Plane-wave PAW DFT in our DFT code, at the one k-point (¼, ¼, ¼) and at the film's own fixed lattice. r²SCAN found the structures, with the middle of a smooth cutoff at 330 eV in the searches and then at 540 eV. HSE06, DD-PBE0 and HISS are single points at those structures, at 510 eV. DD-PBE0 has 1/ε∞ = 0.28 of exact exchange, by the film's calculated ε∞, and HISS is a double range-separated hybrid. An even number of electrons was relaxed without spin, and then tested for a lower magnetic state in r²SCAN, but not in the hybrids. \"HSE06, relaxed\" is no single point, but has each structure converged again in HSE06. At each charge DFT relaxed starting structures about the site. Where a first round of those gave a form of the wanted sort, with an even number of electrons, a learned potential proposed more. The lowest form of that sort was taken, which needn't be the lowest in the cell. Where hops were searched, it then settled, step by step, into any lower minimum that it reaches with its charge kept, either over less than 0.2 eV or, if that minimum is no hop away, by a way no higher than its lowest hop. The film wasn't annealed about it. The two added O stay bonded: as a molecule at 0, a superoxide at −1 and a peroxide at −2. Unlike other even forms, the molecule was relaxed with spin, as a triplet, and has to keep at least 1.4 of its spin of 2 on its own atoms. Two separate added O may lie lower, and so may the charge −4, as two oxide ions. The first starts lay within about 3.5 Å of the chosen O, and were followed wherever they relaxed to. No dispersion correction was added, which would lower a molecule's energy in the film. Its turning and rattling are treated as harmonic vibrations, which is crude in a wide void. A hop moves the defect by over 1.5 Å, or changes which anions are bonded to each other. It keeps its charge all the way, and in r²SCAN has a barrier back of at least 0.15 eV. Ways on which the charge leaves for a band weren't aimed at, and don't count. A hop may only cross the void that it's in, and leaving that can take several times as much, so the lowest doesn't show how mobile it is. It starts beside its cell's widest void, so the barriers to leaving that are probably higher than those between narrower places. Only the triplet's moves to other voids were aimed at, and at most sites only to those in which the molecule has at least 1.6 of its spin. That shuts out narrow voids, and any where it shares its spin with the film's O. A way counts if it keeps 1.4 at every minimum, though it may have less at a saddle. Splitting, or bonding to the film's O as a singlet, may be easier. A hop's barrier is r²SCAN's highest saddle over the start, with no zero-point energy or correction for images. Where it has several, those within 0.1 eV of that one were tested too, and some lower ones, as where its prefactor is large. Its rate adds the waiting time over any of them that lengthens the wait by a quarter or more in some method. An untested one may still be the slowest. A rate is along that one way, and counts no time in any minimum but the start. A hop's end may fall further. A single hop may be undone, so these aren't the activation energies of diffusion. Climbing-image nudged elastic bands (NEBs) ran towards the likeliest neighbouring minima. A saddle was sought at each hump, and any that converged was relaxed down both sides, until saddles, or NEBs with no hump, joined the two ends, or a few rounds had run. The lowest hops found are given, with each sort of end in turn. Rates are from harmonic transition-state theory with quantum modes and no thermal expansion, times Skodje and Truhlar's tunnelling factor for a parabolic barrier. A prefactor is one saddle's rate divided by exp(−barrier/kT), so it includes the zero-point energy, which the barrier leaves out. Every method's rate has r²SCAN's prefactor, in which any other mode within 15 cm⁻¹ of zero counts as 15. The modes are the whole cell's, at the lower cutoff. Structures and charges are r²SCAN's. A way that was still unjoined after a few rounds of NEBs was dropped, unless those put it under every joined hop, in which case more were run. In, Ga and Zn count as bonded to O, F or N within 2.65, 2.35 and 2.5 Å, and to Cl within 0.35 more. Two anions are bonded within 2.1 Å, or 2.3 with Cl. A metal's count of O leaves out an added O₂. Its bond to O is broken or made if it passes that length by 0.15 Å on both sides.", "film's_making": "The film is modelled by 8 cubic, periodic and stoichiometric cells of 162 atoms, with no surface and no hydrogen of their own. A learned potential cooled each from a melt, at 30 K/ps from 1,900 to 700 K, at no pressure. Most compositions were cooled more slowly, but those like this one then tend to crystallise. r²SCAN relaxed the cells to zero pressure, though a cube keeps a shear stress of about 1 GPa, and aged them: it put a vacancy (neutral, and +2) or a proton at each O, or a hydride beside each metal atom, relaxed, undid that and relaxed again, and kept any form that was over 0.04 eV lower with no O–O or metal–metal bond. A wider search can still find lower ones. A sputtered or ALD film isn't made so, and its structure may differ.", "known_errors": "At 14 sites of seven such defects in two compositions, r²SCAN's search was repeated with about twice the starts and paths. Two, of F and Cl in an O's place, found lower starts and hadn't ended. Of the others' 14 lowest barriers, eight stayed within 0.05 eV, and six fell, by 3 to 23%, so a lower hop is often missed. Converged again in cells four times as large, in r²SCAN at the lower cutoff, 13 barriers moved by 0.06 eV (root mean square; 4% of their mean), and one of them by about 20%. Another, which moves 26 atoms, didn't converge there. At the same structures, 94 r²SCAN barriers, none of them O₂'s, differed in VASP by 0.05 eV (root mean square; 4% of their mean), and the oxide ion's by 9%. Against the RPA at the same structures, 131 barriers of F, Cl, N₂ and the oxide ion differed by 8% in r²SCAN, 4% in HSE06, 5% in DD-PBE0 and 14% in HISS (root mean squares, over their mean of 1.3 eV). These defects' prefactors weren't tested, and nor was the harmonic approximation.", "lab_check": "We know of no measured barrier or rate that is surely this defect's, so these values are unchecked.", "cell": {"atoms": "In18 Ga18 Zn36 O90", "side_Å": 12.81, "film's_density_g/cm³": 5.67}, "site": "cell 1, site 152, an O that was chosen beside its cell's widest void", "charges": [{"charge": "0", "start": {"it_is": "a triplet O₂ molecule", "bonds": ["O–O at 1.212 Å"], "its_anions": [{"atom": "O", "its_metals_(and_how_many_O_each_has)": "none", "Bader_charge_e": -0.1, "spin": 0.85}, {"atom": "O", "its_metals_(and_how_many_O_each_has)": "none", "Bader_charge_e": -0.04, "spin": 0.96}]}, "other_charges'_lowest_forms,_with_electrons_at_the_conduction_edge": {"−1": {"away_Å": 0.5, "over_this_start,_with_that_move_but_no_barrier_eV": {"r²SCAN": -0.34, "HSE06": -0.65, "DD-PBE0": -1.06, "HISS": -1.03, "HSE06, relaxed": -0.69}}, "−2": {"away_Å": 5.5, "over_this_start,_with_that_move_but_no_barrier_eV": {"r²SCAN": -1.21, "HSE06": -1.68, "DD-PBE0": -2.55, "HISS": -2.65, "HSE06, relaxed": -1.76}}}, "search": "12 relaxations at neighbouring places, 6 NEBs and 5 saddles, some of which may be the same", "hops": [{"hop": "O₂ moves to another place", "its_move_Å": 4.95, "saddles_on_the_way": 2, "film's_change": {"furthest_move": "O by 5.26 Å", "move_over_0.5_Å": "6 O and 1 Zn", "bonds_broken": "1 In–O and 2 Zn–O", "bonds_made": "1 In–O and 2 Zn–O"}, "saddle": {"its_unstable_mode_moves_most": "O", "bonds": ["O–O at 1.238 Å"], "its_anions": [{"atom": "O", "its_metals_(and_how_many_O_each_has)": "none", "Bader_charge_e": -0.17, "spin": 0.76}, {"atom": "O", "its_metals_(and_how_many_O_each_has)": "Zn at 2.49 Å (4 O)", "Bader_charge_e": -0.08, "spin": 0.92}], "atoms_within_3.5_Å_of_the_moving_O_xyz": "O 0.00 0.00 0.00; O 0.79 -0.92 0.27; Ga 2.28 1.16 -0.19; Ga -1.36 -2.20 -0.20; O -1.40 1.00 1.97; Ga 0.57 -0.73 -2.50; O 2.04 0.09 -1.73; O 2.21 0.41 1.50; O -2.39 -0.87 -0.97; O -0.10 -2.31 -1.58; O -0.75 -2.27 1.57; In 0.57 1.43 2.44; O 1.26 2.57 0.37; O -0.89 0.28 -2.98; Zn 1.06 -2.09 2.45", "imaginary_wavenumber_cm⁻¹": 91}, "end": {"it_is": "a triplet O₂ molecule", "bonds": ["O–O at 1.212 Å"], "its_anions": [{"atom": "O", "its_metals_(and_how_many_O_each_has)": "none", "Bader_charge_e": 0.0, "spin": 0.99}, {"atom": "O", "its_metals_(and_how_many_O_each_has)": "Zn at 2.38 Å (4 O)", "Bader_charge_e": -0.14, "spin": 0.82}]}, "end_over_the_start_eV": {"r²SCAN": 0.56, "HSE06": 0.56, "DD-PBE0": 0.58, "HISS": 0.62, "HSE06, relaxed": 0.56}, "barrier_eV": {"r²SCAN": 1.69, "HSE06": 1.85, "DD-PBE0": 1.88, "HISS": 1.98, "HSE06, relaxed": 1.84}, "barrier's_range_across_methods": {"eV": 0.28, "percent_of_their_mean": 15}, "zero-point_change_eV": 0.0, "rates": {"100 °C": {"prefactor_THz": 1.5, "log10_of_the_rate_per_second": {"r²SCAN": -10.7, "HSE06": -12.9, "DD-PBE0": -13.2, "HISS": -14.5, "HSE06, relaxed": -12.7}, "range_in_decades": 3.8}, "250 °C": {"prefactor_THz": 1.4, "log10_of_the_rate_per_second": {"r²SCAN": -4.2, "HSE06": -5.7, "DD-PBE0": -5.9, "HISS": -6.9, "HSE06, relaxed": -5.6}, "range_in_decades": 2.7}, "400 °C": {"prefactor_THz": 1.4, "log10_of_the_rate_per_second": {"r²SCAN": -0.6, "HSE06": -1.8, "DD-PBE0": -1.9, "HISS": -2.7, "HSE06, relaxed": -1.6}, "range_in_decades": 2.1}}}], "notes": ["In r²SCAN, HSE06, DD-PBE0, HISS and relaxed HSE06, another charge's lowest form lies under the top of every hop that was found, so it may sooner change its charge in a film that has free electrons. Doing so in place may take more."]}], "note_on_the_runs": "A run of rough relaxations has up to four, with the time of all and the steps of the longest.", "run_times": ["rough r²SCAN relaxations of a search, in our DFT code, 3 runs (164 atoms): 1,009 to 1,360 s each on 8 vCPUs (AMD EPYC).", "rough r²SCAN bands, with their saddles and descents, in our DFT code, 6 runs (164 atoms): 272 to 23,385 s each on 8 vCPUs (AMD EPYC, AMD EPYC 9755, Intel Xeon).", "r²SCAN saddle search and single point, in our DFT code (164 atoms): 703 s on 16 vCPUs (AMD EPYC).", "single points in HSE06, DD-PBE0, HISS, with the search for lower states, in our DFT code, 2 runs (164 atoms): 194 to 210 s each on one H100.", "HSE06 saddle search and single point, in our DFT code (164 atoms): 109 s on one H100.", "r²SCAN relaxation and single point, in our DFT code (164 atoms): 422 s on 16 vCPUs (AMD EPYC).", "HSE06 relaxation and single point, in our DFT code (164 atoms): 92 s on one H100.", "the whole cell's rough r²SCAN force constants, by finite differences, in our DFT code, 3 runs (164 atoms): 296 to 315 s each on one H100.", "single points in r²SCAN, HSE06, DD-PBE0, HISS, with the search for lower states, in our DFT code, 2 runs (164 atoms): 215 to 264 s each on one H100."]}